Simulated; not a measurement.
{"material": "amorphous Al₅₅Si₄₅ oxide", "family": "silicate, aluminate and oxynitride glasses", "design": {"Al": 55, "Mg": 0, "Sr": 0, "La": 0, "Y": 0, "Sc": 0, "Ta": 0, "Ti": 0, "nitrogen": 0}, "nominal_atomic_percent": {"Al": 20.18, "Si": 16.51, "O": 63.3}, "method": "One small cell of this glass, which a learned potential quenched from the melt. r²SCAN in the DFT code relaxed the atoms without spin, in a cell whose volume the potential had set, and HSE06 was run on the result. A gap lies between a cell's highest filled and lowest empty levels at Γ, so tail and defect states count. The formation energy is from the elements' crystals and O₂ and N₂ molecules, with no correction. The quench is many orders of magnitude faster than any real melt's, and the glass has no hydrogen or pores, so a deposited film may be denser or lighter. This composition may crystallise or unmix when it is really melted.", "check_against_measurements": "None of these values has been checked against measurements.", "atoms_in_the_cell": {"Al": 16, "O": 50, "Si": 13}, "shows_crystalline_order": false, "formation_energy_ev_per_atom": -2.998, "r2scan_gap_ev": 4.092, "hse06_gap_ev": 5.203, "relaxation": {"converged": true, "steps": 5, "energy_change_ev": -0.106, "largest_force_left_ev_per_angstrom": 0.032}, "structure_from_the_learned_potential": {"cubic_cell_side_angstrom": 10.138, "positions_angstrom": {"Al": [[1.527, 4.742, 7.506], [8.476, 9.576, 9.812], [6.491, 4.1, 7.216], [8.724, 4.776, 5.728], [5.964, 2.825, 4.553], [6.428, 5.126, 2.843], [10.059, 7.046, 3.7], [4.798, 8.349, 9.228], [8.95, 4.844, 8.953], [0.991, 9.92, 5.027], [7.99, 0.194, 4.883], [0.452, 6.313, 0.389], [4.401, 7.275, 3.666], [2.883, 7.716, 6.563], [9.667, 1.917, 0.571], [1.103, 4.059, 4.859]], "O": [[4.441, 8.76, 2.828], [5.343, 3.618, 3.007], [6.772, 6.138, 1.502], [5.088, 4.983, 7.59], [6.106, 6.527, 4.029], [1.668, 5.09, 1.205], [7.123, 7.561, 6.4], [7.827, 4.136, 2.966], [2.252, 3.693, 3.524], [4.54, 1.184, 2.207], [7.077, 0.033, 6.356], [10.031, 0.088, 0.45], [6.296, 8.778, 8.558], [2.219, 1.061, 4.9], [3.164, 1.237, 7.309], [8.792, 6.272, 9.951], [6.565, 2.703, 8.225], [3.677, 5.942, 2.775], [9.491, 6.749, 2.019], [9.622, 0.576, 5.136], [2.877, 4.324, 8.963], [6.037, 2.8, 0.664], [7.666, 8.757, 4.073], [8.734, 9.044, 8.172], [3.743, 7.456, 5.193], [8.547, 3.39, 9.881], [1.907, 10.114, 9.161], [7.933, 1.103, 10.012], [6.901, 4.01, 5.499], [2.171, 3.413, 6.256], [1.172, 7.869, 0.228], [2.305, 9.922, 1.623], [9.395, 2.13, 2.256], [9.533, 3.452, 4.647], [0.546, 5.155, 8.983], [3.701, 8.73, 7.834], [0.734, 8.452, 4.144], [7.394, 1.779, 4.068], [7.835, 8.512, 0.856], [3.511, 3.338, 1.076], [1.1, 5.734, 3.774], [2.684, 6.162, 7.417], [4.474, 9.475, 0.309], [8.108, 4.857, 7.449], [1.055, 2.684, 0.08], [0.324, 5.011, 6.247], [4.325, 6.679, 9.484], [4.55, 2.38, 5.397], [1.703, 9.131, 6.603], [8.647, 6.351, 4.699]], "Si": [[1.352, 9.458, 0.397], [8.068, 6.975, 1.13], [3.955, 9.834, 1.769], [2.311, 5.128, 2.821], [7.147, 2.478, 9.68], [3.062, 2.021, 5.861], [4.819, 2.679, 1.72], [7.325, 8.926, 7.346], [2.594, 9.96, 7.752], [7.321, 7.382, 4.81], [2.205, 3.75, 0.253], [3.905, 5.57, 8.439], [8.599, 2.821, 3.424]]}}, "structure_relaxed_by_dft": {"cubic_cell_side_angstrom": 10.138, "positions_angstrom": {"Al": [[1.523, 4.76, 7.495], [8.492, 9.572, 9.797], [6.461, 4.079, 7.213], [8.714, 4.77, 5.723], [5.958, 2.805, 4.544], [6.459, 5.131, 2.834], [10.055, 7.06, 3.697], [4.805, 8.353, 9.238], [8.917, 4.881, 8.951], [0.976, 9.935, 5.003], [7.985, 0.177, 4.876], [0.448, 6.332, 0.374], [4.382, 7.271, 3.683], [2.865, 7.743, 6.564], [9.676, 1.886, 0.59], [1.092, 4.055, 4.845]], "O": [[4.442, 8.778, 2.888], [5.347, 3.625, 3.001], [6.785, 6.154, 1.492], [5.049, 4.966, 7.568], [6.099, 6.518, 4.025], [1.647, 5.076, 1.203], [7.124, 7.551, 6.405], [7.847, 4.128, 2.939], [2.251, 3.679, 3.524], [4.511, 1.186, 2.247], [7.071, 0.016, 6.346], [10.052, 0.059, 0.467], [6.315, 8.765, 8.581], [2.206, 1.081, 4.897], [3.171, 1.257, 7.314], [8.798, 6.325, 9.928], [6.556, 2.694, 8.24], [3.641, 5.967, 2.755], [9.501, 6.775, 2.001], [9.609, 0.589, 5.096], [2.86, 4.321, 8.957], [6.053, 2.73, 0.686], [7.707, 8.727, 4.075], [8.741, 9.057, 8.154], [3.735, 7.384, 5.222], [8.511, 3.455, 9.911], [1.931, 10.129, 9.171], [8.011, 1.136, 9.987], [6.887, 3.996, 5.495], [2.162, 3.427, 6.247], [1.21, 7.861, 0.199], [2.31, 9.885, 1.643], [9.423, 2.11, 2.277], [9.52, 3.443, 4.658], [0.518, 5.154, 8.959], [3.704, 8.737, 7.844], [0.758, 8.442, 4.156], [7.382, 1.77, 4.05], [7.829, 8.536, 0.859], [3.529, 3.342, 1.059], [1.084, 5.724, 3.77], [2.663, 6.18, 7.437], [4.498, 9.476, 0.338], [8.083, 4.848, 7.44], [1.06, 2.671, 0.08], [0.318, 5.022, 6.235], [4.339, 6.669, 9.487], [4.556, 2.387, 5.409], [1.722, 9.176, 6.594], [8.634, 6.327, 4.687]], "Si": [[1.377, 9.45, 0.395], [8.078, 7.004, 1.12], [3.957, 9.822, 1.797], [2.295, 5.125, 2.828], [7.167, 2.49, 9.682], [3.056, 2.027, 5.864], [4.826, 2.663, 1.729], [7.323, 8.922, 7.351], [2.612, 9.972, 7.76], [7.32, 7.368, 4.816], [2.202, 3.75, 0.252], [3.891, 5.58, 8.435], [8.601, 2.803, 3.428]]}}, "run_times": ["a learned potential's quench at 7 K/ps in LAMMPS, 4 melts to a run, 4 runs (398 to 403 atoms): 3,744 to 4,692 s each on 4 vCPUs (AMD EPYC).", "a learned potential's quench of 6 small cells in LAMMPS (79 atoms): 255 s on 4 vCPUs (AMD EPYC).", "r²SCAN relaxation, 6 runs (79 atoms): 12 to 84 s each on 16 vCPUs (AMD EPYC, Intel Xeon).", "r²SCAN single point, 6 runs (79 atoms): 5 to 10 s each on 16 vCPUs (AMD EPYC, Intel Xeon).", "HSE06 single point, 6 runs (79 atoms): 17 to 39 s each on 16 vCPUs (AMD EPYC, Intel Xeon)."]}